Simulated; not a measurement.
{"step": "SiH2I2* → SiH2I* + I*", "face": "CoSi₂(111)", "method": "r²SCAN+rVV10 single points in two plane-wave PAW programs, our DFT code and VASP 6.6.1 (at 600 eV, mostly on its GW or hard potentials, with real-space projectors and from a rough start in RPBE), on a saddle and the minima on its two sides, as rev-vdW-DF2 made them from a learned potential's path. They share the slab of 108 atoms, the k-mesh and the smearing. Both values are without spin, so that they can be compared. rev-vdW-DF2 found no moment at the saddle, though r²SCAN may have a lower, magnetic state. The minima needn't be the lowest states of the reactants and products, and a star marks what is adsorbed. This tests the programs, and says nothing of the functional's own error.", "bonded": {"before": "I to 1 Co", "top": "I to 1 Co and 1 Si", "after": "Si to 1 Si; I to 1 Co and 1 Si"}, "top_above_the_minimum_before_it_eV": {"our DFT code": 0.144, "VASP": 0.154, "difference": "0.010 eV, 6.7% of their mean size"}, "top_above_the_minimum_after_it_eV": {"our DFT code": 1.313, "VASP": 1.319, "difference": "0.006 eV, 0.5% of their mean size"}, "run_times": ["r²SCAN+rVV10 single point on a slab in our DFT code, with a search for lower electronic states, 3 runs (113 atoms): 159 to 237 s each on 16 vCPUs (AMD EPYC)."]}